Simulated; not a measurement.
{"subject": "Segregation of Mg to the Σ13 (31-40)[0001] symmetric tilt boundary of Ru (hcp)", "series": ["Guests at the Σ13 (31-40)[0001] symmetric tilt boundary of Ru (hcp), in which the guest changes", "Mg at the grain boundaries of Ru (hcp), in which the boundary changes", "Mg at the Σ13 (31-40)[0001] symmetric tilt boundary of hcp metals, in which the host changes"], "method": "Plane-wave PAW r²SCAN, at a cutoff of 450 eV, with no spin–orbit coupling, zero-point energy or entropy. The periodic cell has 144 sites and one guest for every 0.83 nm² of the boundary, 8.5 Å from its images. Its size is fixed, and its second boundary, whose atoms are held, is 12.0 Å away. The learned potential PET-MAD proposed forms at the boundary from 26 starts. r²SCAN relaxed 7 of those forms, mostly the likeliest to be lowest. The perfect crystal, in a cell of 96 sites, was searched likewise. The starts had the guest both on sites and in holes, and an atom that it replaces goes to the perfect crystal. A guest beside a vacancy wasn't tried, and a large one may lie lower there. Relaxations ran to 0.015 eV/Å, looser than the program's default, on 5 k-points with a Gaussian smearing of 0.25 eV. Each energy is a single point on 30 k-points, at a smearing of 0.15 eV, with a search for lower electronic states, extrapolated to no smearing. In those the program solves a few k-points and interpolates to the rest, which isn't its default, and the search's trials take a coarser mesh. The other cells' meshes are about as dense. The other methods are such single points on r²SCAN's lowest structures, scaled to their own volume of Ru: PBEsol (360 eV, lengths × 0.9954) and RPBE (360 eV, lengths × 1.0116). Neighbours are an element's atoms up to 1.25 times as far as its nearest. A segregation energy is a form's energy less that of the guest's lowest form in the perfect crystal, so a negative one means that the boundary binds it. Whether the guest would dissolve or precipitate isn't tested.", "known_errors": "In our tests on 14 cases in metals, twice the area moved the lowest segregation energy by 0.04 eV on average (6% of the mean size, and at most 0.20 eV), and the change in the work of separation by 0.05 eV on average (5% of the mean size, and at most 0.39 eV). Harder searches on other potentials found a form over 0.05 eV lower, in the bulk or at the boundary, in none of 40 random cases, and on the faces in 1 of 40.", "lab_check": "This sort missed its lab check, of segregation energies in metals. Differences between guests' enthalpies in one metal were off by 0.43 eV, or 139% of their measured size. The median of three of our higher-energy boundaries stood for a polycrystal. Ours is the lowest site's energy at 0 K, while a measurement is made hot, and averages over many sites.", "clean_boundary": {"method": "r²SCAN", "crystal": "hcp", "sigma": 13, "disorientation_deg": 27.8, "work_of_separation_J_m2": 5.06, "roomiest_hole_radius_A": 1.99, "roomiest_hole_radius_in_the_bulk_A": 1.89, "repeat_in_coincidence_cells": 1, "found_by": "A search of 13,219 trials on interatomic potentials, ranked by the learned PET-MAD, varied the grains' slide, the boundary's number of atoms and its repeat, at the crystal's composition. r²SCAN relaxed the lowest candidates, and this is the lowest of those that ended soundly, or the simplest that ties with it."}, "in_the_perfect_crystal": [{"form": "in place of Ru", "r²SCAN": {"site_without_the_guest": {"neighbours": "12 Ru at a mean 2.67 Å", "Voronoi_volume_A3": 13.5}, "guest_to_neighbours_A": {"Ru": [2.69, 2.69, 2.69, 2.69, 2.69, 2.69, 2.74, 2.74, 2.74, 2.74, 2.74, 2.74]}, "guest_Voronoi_volume_A3": 14.1, "largest_move_of_the_host_A": 0.05, "guest_Bader_charge_e": 1.6}}], "at_the_boundary": [{"form": "in place of Ru, 1.0 Å from the plane (the roomiest site)", "such_places_per_nm2": 4.81, "r²SCAN": {"site_without_the_guest": {"neighbours": "13 Ru at a mean 2.85 Å", "Voronoi_volume_A3": 15.9}, "guest_to_neighbours_A": {"Ru": [2.69, 2.72, 2.83, 2.83, 2.84, 2.85, 2.85, 2.85, 2.89, 3.03, 3.03, 3.09, 3.13, 3.28]}, "guest_Voronoi_volume_A3": 16.6, "largest_move_of_the_host_A": 0.08, "guest_Bader_charge_e": 1.61, "segregation_energy_eV": -1.3}}, {"form": "in place of Ru, 0.9 Å from the plane", "such_places_per_nm2": 4.81, "r²SCAN": {"site_without_the_guest": {"neighbours": "11 Ru at a mean 2.75 Å", "Voronoi_volume_A3": 14.9}, "guest_to_neighbours_A": {"Ru": [2.54, 2.66, 2.66, 2.76, 2.81, 2.81, 2.84, 2.84, 2.87, 2.97, 2.99, 3.01]}, "guest_Voronoi_volume_A3": 15.5, "largest_move_of_the_host_A": 0.09, "guest_Bader_charge_e": 1.59}}, {"form": "in place of Ru, 2.2 Å from the plane", "such_places_per_nm2": 4.81, "r²SCAN": {"site_without_the_guest": {"neighbours": "12 Ru at a mean 2.73 Å", "Voronoi_volume_A3": 14.2}, "guest_to_neighbours_A": {"Ru": [2.56, 2.65, 2.69, 2.69, 2.78, 2.78, 2.85, 2.86, 2.86, 2.96, 2.97, 3.01]}, "guest_Voronoi_volume_A3": 15.5, "largest_move_of_the_host_A": 0.31, "guest_Bader_charge_e": 1.59}}, {"form": "in place of Ru, 2.5 Å from the plane", "such_places_per_nm2": 4.81, "r²SCAN": {"site_without_the_guest": {"neighbours": "11 Ru at a mean 2.68 Å", "Voronoi_volume_A3": 14.3}, "guest_to_neighbours_A": {"Ru": [2.59, 2.66, 2.71, 2.71, 2.75, 2.75, 2.79, 2.79, 2.86, 2.87, 2.94]}, "guest_Voronoi_volume_A3": 15.4, "largest_move_of_the_host_A": 0.16, "guest_Bader_charge_e": 1.6}}, {"form": "in place of Ru, 0.6 Å from the plane", "such_places_per_nm2": 4.81, "r²SCAN": {"site_without_the_guest": {"neighbours": "9 Ru at a mean 2.60 Å", "Voronoi_volume_A3": 13.9}, "guest_to_neighbours_A": {"Ru": [2.44, 2.53, 2.59, 2.62, 2.62, 2.65, 2.67, 2.67, 2.81]}, "guest_Voronoi_volume_A3": 14.4, "largest_move_of_the_host_A": 0.12, "guest_Bader_charge_e": 1.57}}, {"form": "in place of Ru, 1.8 Å from the plane (the tightest site)", "such_places_per_nm2": 4.81, "r²SCAN": {"site_without_the_guest": {"neighbours": "11 Ru at a mean 2.64 Å", "Voronoi_volume_A3": 13.3}, "guest_to_neighbours_A": {"Ru": [2.45, 2.57, 2.57, 2.63, 2.63, 2.71, 2.79, 2.79, 2.79, 2.8, 2.88]}, "guest_Voronoi_volume_A3": 14.1, "largest_move_of_the_host_A": 0.13, "guest_Bader_charge_e": 1.58}}], "lowest_form": {"segregation_energy_eV": {"r²SCAN": -1.3, "PBEsol": -1.33, "RPBE": -1.25}, "agreement": "The methods agree on the sign. In r²SCAN, PBEsol and RPBE the boundary binds the guest. They span 0.08 eV, or 6% of the largest."}, "cohesion": {"method": "The cell is parted at the weakest cut that was found for the clean boundary (others may be as weak) by 13 Å of vacuum, with a dipole correction, and relaxed. The change in the work of separation is the guest's energy on the faces less that in its lowest form at the boundary (Rice and Wang's measure), so a positive one strengthens it and a negative one embrittles it. This is ideal brittle parting, with no plasticity, and it matters only as far as the guest gathers there. r²SCAN relaxed 4 of the potential's forms on the faces.", "lab_check": "This sort passed its lab check, of the sign of a guest's effect on cohesion in metals. Most of those measurements are loose, and the size of the change is unchecked.", "doubts": ["Some of these results are doubtful; see the notes after them."], "with_the_guest_in_its_lowest_form_on_or_just_under_either_face": {"form": "in place of Ru, 0.2 Å beyond the outermost plane of a face", "r²SCAN": {"site_without_the_guest": {"neighbours": "5 Ru at a mean 2.56 Å"}, "guest_off_that_site_A": 0.4, "guest_to_neighbours_A": {"Ru": [2.72, 2.75, 2.75, 2.83, 2.85]}, "largest_move_of_the_host_A": 0.13, "guest_Bader_charge_e": 1.37, "change_in_work_function_eV": -0.26, "segregation_energy_eV": -2.31}, "change_in_work_of_separation_eV_per_guest": {"r²SCAN": -1.0, "PBEsol": -1.19, "RPBE": -0.74}, "at_this_coverage": {"r²SCAN": {"J_m2": -0.19, "percent_of_the_clean_work": -3.8}}, "agreement": "The methods agree on the sign. In r²SCAN, PBEsol and RPBE it lowers the work of separation of the boundary. They span 0.45 eV, or 38% of the largest."}, "with_the_guest_left_where_that_cut_finds_it": {"form": "in place of Ru, 0.3 Å beneath the outermost plane of a face", "r²SCAN": {"site_without_the_guest": {"neighbours": "8 Ru at a mean 2.64 Å"}, "guest_off_that_site_A": 0.54, "guest_to_neighbours_A": {"Ru": [2.74, 2.79, 2.79, 2.81, 2.83, 2.83, 3.09, 3.14]}, "largest_move_of_the_host_A": 0.04, "guest_Bader_charge_e": 1.5, "change_in_work_function_eV": -0.15, "segregation_energy_eV": -2.06}, "change_in_work_of_separation_eV_per_guest": {"r²SCAN": -0.76, "PBEsol": -0.89, "RPBE": -0.62}, "at_this_coverage": {"r²SCAN": {"J_m2": -0.15, "percent_of_the_clean_work": -2.9}}, "agreement": "The methods agree on the sign. In r²SCAN, PBEsol and RPBE it lowers the work of this parting, which isn't the easiest. They span 0.27 eV, or 30% of the largest."}, "notes_on_the_results": {"doubts": ["In r²SCAN and RPBE, on the faces, the cell without the guest is magnetic, which may be an artefact."]}}, "structure": {"about": "The lowest form at the boundary, relaxed in r²SCAN, in Å, from the guest outwards. The boundary is normal to z.", "cell": [[8.525, 0.0, 0.0], [4.262, 9.75, 0.0], [0.0, 0.0, 23.99]], "atoms": "Mg 0.00 0.00 0.00; Ru 0.00 -2.69 0.09; Ru 0.00 2.30 1.46; Ru -2.18 -1.46 -1.07; Ru 2.18 -1.46 -1.07; Ru -2.18 0.74 1.68; Ru 2.18 0.74 1.68; Ru 2.17 1.10 -1.49; Ru -2.17 1.10 -1.49; Ru 0.00 2.62 -1.20; Ru 2.14 -1.68 1.33; Ru -2.14 -1.68 1.33; Ru 0.00 -1.84 -2.48; Ru 0.00 0.76 -3.03; Ru 0.00 0.42 3.25; Ru 0.00 -2.19 2.70; Ru -2.12 3.17 0.19; Ru 2.13 3.17 0.19; Ru 2.13 -0.70 -3.57; Ru -2.13 -0.70 -3.57; Ru 4.26 0.01 -0.24; Ru 2.13 -1.04 3.81; Ru -2.13 -1.04 3.81; Ru 2.15 -4.14 -0.11; Ru -2.15 -4.14 -0.11; Ru 2.14 3.45 2.58; Ru -2.14 3.45 2.59; Ru 0.00 -4.51 -1.73; Ru 2.13 -3.36 -2.82; Ru -2.13 -3.36 -2.82; Ru 2.13 3.81 -2.28; Ru -2.13 3.81 -2.28; Ru 2.13 1.90 -4.11; Ru -2.13 1.90 -4.11; Ru -4.26 -2.65 0.11; Ru 4.26 2.27 1.44; Ru 0.00 3.06 4.01; Ru 0.00 3.40 -3.78; Ru 2.13 1.56 4.35; Ru -2.13 1.56 4.35; Ru 4.26 2.64 -1.20; Ru 0.00 -4.86 1.77; Ru 0.00 -1.11 -5.07; Ru 2.12 -3.72 2.99; Ru -2.13 -3.72 2.99; Ru -4.26 -1.85 -2.48; Ru 4.26 0.76 -3.00; Ru 4.26 0.41 3.28; Ru 0.00 -1.46 5.30; Ru -4.26 -2.20 2.73; Ru 0.00 -3.74 -4.31; Ru 0.00 1.50 -5.61; Ru 0.00 1.15 5.85; Ru 0.00 -4.09 4.51; Ru 2.13 -2.62 -5.42; Ru -2.13 -2.62 -5.42; Ru -4.26 -4.51 -1.73; Ru 2.13 0.02 -6.16; Ru -2.13 0.02 -6.16; Ru 4.26 3.06 4.00; Ru 4.26 3.40 -3.78; Ru -4.26 -4.82 1.78; Ru 2.13 -2.96 5.63; Ru -2.13 -2.96 5.63; Ru -4.26 -1.11 -5.07; Ru 2.13 -0.33 6.39; Ru -2.13 -0.33 6.39; Ru 2.13 4.19 5.09; Ru -2.13 4.19 5.09; Ru -4.26 -1.46 5.30; Ru 2.13 4.53 -4.86; Ru -2.13 4.53 -4.86; Ru -4.26 -3.75 -4.32; Ru 4.26 1.51 -5.62; Ru 4.26 1.15 5.85; Ru -4.26 -4.09 4.52; Ru 2.13 2.63 -6.71; Ru -2.13 2.63 -6.71; Ru 0.00 -3.02 -6.92; Ru 0.00 3.78 6.59; Ru 0.00 4.14 -6.38; Ru 2.13 2.28 6.95; Ru -2.13 2.28 6.95; Ru 0.00 -0.37 -7.66; Ru 0.00 -3.35 7.14; Ru 0.00 -0.73 7.90; Ru 2.13 -1.88 -8.00; Ru -2.13 -1.88 -8.00; Ru 0.00 2.22 -8.20; Ru 0.00 1.87 8.44; Ru -4.26 -3.02 -6.92; Ru 4.26 3.78 6.59; Ru 4.26 4.14 -6.38; Ru -4.26 -0.37 -7.66; Ru 2.13 -2.23 8.23; Ru -2.13 -2.23 8.23; Ru -4.26 -3.36 7.14; Ru 2.13 -4.48 -7.49; Ru -2.13 -4.48 -7.49; Ru -4.26 -0.73 7.90; Ru 2.13 0.78 -8.76; Ru -2.13 0.78 -8.75; Ru 2.13 0.40 9.02; Ru -2.13 0.40 9.02; Ru 2.13 -4.84 7.69; Ru -2.13 -4.84 7.69; Ru 4.26 2.22 -8.20; Ru 4.26 1.87 8.44; Ru 0.00 -2.26 -9.41; Ru 0.00 -2.65 9.72; Ru 2.13 3.39 -9.27; Ru -2.13 3.39 -9.27; Ru 2.13 3.01 9.52; Ru -2.13 3.01 9.52; Ru 0.00 4.51 9.18; Ru 0.00 -4.85 -9.02; Ru 0.00 0.40 -10.36; Ru 0.00 0.03 10.54; Ru -4.26 -2.26 -9.41; Ru 2.13 -1.08 -10.56; Ru -2.13 -1.08 -10.56; Ru -4.26 -2.65 9.72; Ru 0.00 2.84 -10.67; Ru 4.26 4.51 9.19; Ru -4.26 -4.85 -9.02; Ru 2.13 -1.49 10.80; Ru -2.13 -1.49 10.80; Ru 2.13 -3.73 -10.25; Ru -2.13 -3.73 -10.25; Ru 4.26 0.40 -10.36; Ru 0.00 2.62 10.94; Ru 2.13 -4.09 10.28; Ru -2.13 -4.09 10.28; Ru 4.26 0.03 10.54; Ru 4.26 2.84 -10.67; Ru 0.00 -2.03 -11.80; Ru 2.13 1.15 11.77; Ru -2.13 1.15 11.77; Ru 4.26 2.62 10.94; Ru 2.13 3.79 -11.90; Ru -2.13 3.79 -11.90; Ru 0.00 -4.48 11.89; Ru -4.26 -2.03 -11.80; Ru -4.26 -4.48 11.89"}, "run_times": ["relaxations with the learned potential PET-MAD, which propose the guest's sites, 3 runs (96 to 144 atoms): 184 to 220 s each on 16 vCPUs (AMD EPYC).", "r²SCAN relaxation, 13 runs (96 to 144 atoms): 79 to 1,399 s each on 8 vCPUs (AMD EPYC, AMD EPYC 9755, Intel Xeon).", "r²SCAN single point, with a search for lower electronic states, in the DFT code, 2 runs (96 atoms): 659 to 940 s each on 8 vCPUs (AMD EPYC).", "PBEsol stresses of the perfect crystal, for its lattice, in the DFT code (2 atoms): 13 s on 16 vCPUs (AMD EPYC).", "PBEsol single point, with a search for lower electronic states, in the DFT code, 2 runs (96 atoms): 295 to 524 s each on 8 vCPUs (AMD EPYC).", "RPBE stresses of the perfect crystal, for its lattice, in the DFT code (2 atoms): 13 s on 16 vCPUs (AMD EPYC).", "RPBE single point, with a search for lower electronic states, in the DFT code, 2 runs (96 atoms): 255 to 460 s each on 8 vCPUs (AMD EPYC).", "r²SCAN single point, with a search for lower electronic states, in the DFT code, 7 runs (144 atoms): 950 to 1,603 s each on 16 vCPUs (AMD EPYC, Intel Xeon).", "PBEsol single point, with a search for lower electronic states, in the DFT code (144 atoms): 496 s on 16 vCPUs (Intel Xeon).", "PBEsol single point, with a search for lower electronic states, in the DFT code, 2 runs (144 atoms): 25 to 36 s each on one H200.", "RPBE single point, with a search for lower electronic states, in the DFT code (144 atoms): 568 s on 16 vCPUs (Intel Xeon).", "RPBE single point, with a search for lower electronic states, in the DFT code, 2 runs (144 atoms): 23 to 73 s each on one H200.", "r²SCAN relaxation (144 atoms): 37 s on one H200.", "r²SCAN relaxation, 5 runs (144 to 145 atoms): 1,104 to 2,974 s each on 16 vCPUs (AMD EPYC, Intel Xeon).", "r²SCAN single point, with a search for lower electronic states, in the DFT code (144 atoms): 160 s on one H200.", "r²SCAN single point, with a search for lower electronic states, in the DFT code, 3 runs (144 to 145 atoms): 188 to 218 s each on one H100.", "PBEsol single point, with a search for lower electronic states, in the DFT code, 2 runs (144 atoms): 40 to 41 s each on one H100.", "RPBE single point, with a search for lower electronic states, in the DFT code, 2 runs (144 atoms): 86 to 90 s each on one H100."]}